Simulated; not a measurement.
{"formula": "CsHgPo", "space_group": "Immm", "property": "plasma frequency and Fermi velocity", "method": {"name": "r²SCAN+rVV10", "program": "The DFT code and BoltzTraP2 26.3.1", "known_error": "In our tests on 28 metals, its plasma frequencies missed the measured ones by 13% in the median and were mostly too high, most of all in the magnets Fe and FeSn, at 1.7 and 2.6 times the measured."}, "notes": ["The remaining notes are on the crystal's structure and ground state.", "Nearly all the compounds of Po from which the hull is built are copies of like elements' compounds, so a missing competing phase is likelier than usual.", "The ground state's two gaps alone don't show whether spin–orbit coupling has inverted the bands."], "caution": "Some of these results are doubtful; see the notes after them.", "structure": {"cell": {"a": 4.845, "b": 9.908, "c": 10.479}, "sites": [["Cs", "4g", 0, 0.2285, 0], ["Hg", "4i", 0, 0, 0.3683], ["Po", "4j", 0.5, 0, 0.2079]], "relaxed_in": "r²SCAN+rVV10", "starting_structure": "a guess, made by putting other elements into another crystal's structure, with its cell estimated from like compounds, by learned potentials and a fit to DFT's volumes"}, "values": {"plasma_frequency_eV": null, "rms_fermi_velocity_1e5_m_per_s": null, "resistivity_times_mean_free_path_1e-16_ohm_m2": null}, "ground_state": {"method": "r²SCAN+rVV10", "program": "dft", "energy_above_hull_meV_per_atom": 0, "magnetic_order": "none"}, "notes_on_the_results": {"notes": ["The sums over the Fermi surface are at 300 K, without spin–orbit coupling. The plasma frequency is Drude's, unscreened. All electrons are taken to have one mean free path λ, which isn't calculated. Correlations that make electrons heavier are left out. The figures below failed a check, so they are only a guide, and aren't given as values.", "The plasma frequency is 0.75 eV along c, 0.27 along a and 0.04 along b, with a root mean square of 0.46. The root-mean-square velocity is 4.50 × 10⁵ m/s. On their own k-mesh, these sums have 0.017 states per eV and atom at the Fermi level.", "The resistivity times λ is 471 × 10⁻¹⁶ Ω m² along c, 2500 along a and 86000 along b, with a harmonic mean of 1200. A product of over 999 isn't given as a value, since it is only rough, and the k-mesh's noise can make it far too low.", "With under 0.02 states per eV and atom at the Fermi level the sums are unsure, since the k-meshes may miss or misjudge such small pockets of carriers. The valence and conduction bands overlap by next to nothing, if at all, so the number of carriers depends strongly on the temperature.", "These figures aren't settled: between the two densest k-meshes that were used, the lowest, the middle and the highest plasma frequency differ by 0.00, 0.03 and 0.15 eV, and their root mean square by 19%.", "A plasma frequency under 0.2 eV may be mostly the k-mesh's noise.", "A check of the slopes at some points suggests that the interpolation makes the plasma frequency about 6% too low.", "The remaining notes are on the crystal's structure and ground state.", "The ground state's bands, in r²SCAN+rVV10, touch or overlap only slightly, and that functional can close a real gap."]}, "run_times": {"this_property": ["r²SCAN+rVV10 single point with band energies (6 atoms, 135 k-points, bands at 59 k-points): 51 s on 4 vCPUs (Intel Xeon).", "r²SCAN+rVV10 single point with band energies, 12 runs (6 atoms, 135 k-points): from 17 s (bands at 320 k-points) to 3.5 min (bands at 2,679 k-points) on 16 vCPUs (Intel Xeon), summing to 16 min.", "BoltzTraP2, band interpolation and Boltzmann transport, 5 runs (6 atoms, 2 bands): from 2 s (59 irreducible k-points) to 37 s (2,702 irreducible k-points) on 4 vCPUs (AMD EPYC), summing to 47 s.", "BoltzTraP2, band interpolation and Boltzmann transport (6 atoms, 2 bands, 8,036 irreducible k-points): 3.5 min on 32 vCPUs (AMD EPYC).", "Together these used 6.1 vCPU-hours."]}}